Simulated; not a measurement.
{"series": "Wet etching by HF₂⁻, with 1 further water molecule: Si(SiH₃)–SiH₃, with H or OH on the centre", "what_changes": "the number of OH groups on the centre", "about": "These values are gathered from the members' own records, and the series may have further members that aren't given here. A pair of members is compared in the methods that have both. The methods disagree on it if two put it in opposite orders, each by more than any stated margin, and it's otherwise too close to tell if one is within that margin. Signs are counted likewise. A percentage is null where the mean size is within the margin. Agreement between methods doesn't show that they're right.", "quantities": [{"quantity": "the free-energy barrier at 25 °C, in kJ/mol, as the largest rise from the separate reactants, their complex or an intermediate", "methods_and_checks": ["Each cluster is a free molecule, whose name gives the bond that breaks after a dash, or as atoms 1 and 2 of its SMILES, and one step's rate isn't a film's etch rate. The functionals' values are def2-TZVPD single points by PySCF 2.15.1, in SMD water unless another continuum is named, on B3LYP-D4's structures, which a learned potential proposed, and with B3LYP-D4's vibrations. Any CCSD(T) is Psi4 1.11's DLPNO, with MP2's correction to the basis limit and ωB97M-V's solvation. The separate reactants are the cluster alone, and the etchant with its waters, each at 1 mol/L but for water, which is pure. Every method's barrier is along the path whose top is the lowest found by ωB97M-V, though it may start from a minimum beside that path, and every method's highest free energy is on that same path, which needn't be the lowest by the other methods. These calculations missed their check against measurements. ωB97M-V's barriers are 13 kJ/mol (17%) off on average for molecules in water, and order 49 of 53 clearly different pairs rightly, but its differences are about as far off as the measured ones are large. Against films' etch rates it's 27 kJ/mol (30%) off for Si, Ge and their compounds, and 44 (54%) too low for metals' oxides. It orders only 24 of 35 clear pairs of films rightly, and wrongly makes nitride faster than silica in dilute HF, and Ge slower than Si in H₂O₂.", "The continuum alone hydrates a small ion too weakly, so with few waters the separate reactants lie too high, by tens of kJ/mol where there are none, and the levels above them are too low. The barrier can still be much higher, with so little water to carry a proton or hydrate the group that leaves."], "members": [{"member": "SiH₂(SiH₃)–SiH₃", "note": "Associative.", "ωB97M-V": 109.0, "PBE0-D3(BJ)": 115.1, "r²SCAN-D4": 101.7, "LC-ωPBE-D3(BJ)": 125.0, "CCSD(T)": 122.7, "ωB97M-V in C-PCM": 105.7}, {"member": "Si(SiH₃)(OH)₂–SiH₃", "note": "Associative. Its record lists a doubt.", "ωB97M-V": 51.7, "PBE0-D3(BJ)": 58.5, "r²SCAN-D4": 54.8, "LC-ωPBE-D3(BJ)": 77.1, "CCSD(T)": 57.2, "ωB97M-V in C-PCM": 47.8}], "agreement": {"margin": 4.0, "all methods": {"on_each_member's_sign": {"agree": 2, "disagree": 0}, "on_each_pair's_order": {"agree": 1, "disagree": 0}}, "PBE0-D3(BJ) against ωB97M-V": {"on_each_member's_sign": {"agree": 2, "disagree": 0}, "on_each_pair's_order": {"agree": 1, "disagree": 0}, "mean_difference": 6.45, "mean_absolute_difference_as_percent_of_the_mean_size": 8.0, "mean_absolute_difference_in_changes_between_members_as_percent_of_their_mean_size": 1.2}, "r²SCAN-D4 against ωB97M-V": {"on_each_member's_sign": {"agree": 2, "disagree": 0}, "on_each_pair's_order": {"agree": 1, "disagree": 0}, "mean_difference": -2.1, "mean_absolute_difference_as_percent_of_the_mean_size": 6.5, "mean_absolute_difference_in_changes_between_members_as_percent_of_their_mean_size": 18.2}, "LC-ωPBE-D3(BJ) against ωB97M-V": {"on_each_member's_sign": {"agree": 2, "disagree": 0}, "on_each_pair's_order": {"agree": 1, "disagree": 0}, "mean_difference": 20.7, "mean_absolute_difference_as_percent_of_the_mean_size": 25.8, "mean_absolute_difference_in_changes_between_members_as_percent_of_their_mean_size": 16.4}, "CCSD(T) against ωB97M-V": {"on_each_member's_sign": {"agree": 2, "disagree": 0}, "on_each_pair's_order": {"agree": 1, "disagree": 0}, "mean_difference": 9.6, "mean_absolute_difference_as_percent_of_the_mean_size": 11.9, "mean_absolute_difference_in_changes_between_members_as_percent_of_their_mean_size": 14.3}, "ωB97M-V in C-PCM against ωB97M-V": {"on_each_member's_sign": {"agree": 2, "disagree": 0}, "on_each_pair's_order": {"agree": 1, "disagree": 0}, "mean_difference": -3.6, "mean_absolute_difference_as_percent_of_the_mean_size": 4.5, "mean_absolute_difference_in_changes_between_members_as_percent_of_their_mean_size": 1.0}}}, {"quantity": "the path's highest free energy above the separate reactants at 25 °C, in kJ/mol", "methods_and_checks": ["Each cluster is a free molecule, whose name gives the bond that breaks after a dash, or as atoms 1 and 2 of its SMILES, and one step's rate isn't a film's etch rate. The functionals' values are def2-TZVPD single points by PySCF 2.15.1, in SMD water unless another continuum is named, on B3LYP-D4's structures, which a learned potential proposed, and with B3LYP-D4's vibrations. Any CCSD(T) is Psi4 1.11's DLPNO, with MP2's correction to the basis limit and ωB97M-V's solvation. The separate reactants are the cluster alone, and the etchant with its waters, each at 1 mol/L but for water, which is pure. Every method's barrier is along the path whose top is the lowest found by ωB97M-V, though it may start from a minimum beside that path, and every method's highest free energy is on that same path, which needn't be the lowest by the other methods. These calculations missed their check against measurements. ωB97M-V's barriers are 13 kJ/mol (17%) off on average for molecules in water, and order 49 of 53 clearly different pairs rightly, but its differences are about as far off as the measured ones are large. Against films' etch rates it's 27 kJ/mol (30%) off for Si, Ge and their compounds, and 44 (54%) too low for metals' oxides. It orders only 24 of 35 clear pairs of films rightly, and wrongly makes nitride faster than silica in dilute HF, and Ge slower than Si in H₂O₂.", "The continuum alone hydrates a small ion too weakly, so with few waters the separate reactants lie too high, by tens of kJ/mol where there are none, and the levels above them are too low. The barrier can still be much higher, with so little water to carry a proton or hydrate the group that leaves."], "members": [{"member": "SiH₂(SiH₃)–SiH₃", "ωB97M-V": 109.0, "PBE0-D3(BJ)": 115.1, "r²SCAN-D4": 101.7, "LC-ωPBE-D3(BJ)": 125.0, "CCSD(T)": 122.7, "ωB97M-V in C-PCM": 105.7}, {"member": "Si(SiH₃)(OH)₂–SiH₃", "ωB97M-V": 51.7, "PBE0-D3(BJ)": 58.5, "r²SCAN-D4": 53.1, "LC-ωPBE-D3(BJ)": 77.1, "CCSD(T)": 57.2, "ωB97M-V in C-PCM": 47.8}], "agreement": {"margin": 4.0, "all methods": {"on_each_member's_sign": {"agree": 2, "disagree": 0}, "on_each_pair's_order": {"agree": 1, "disagree": 0}}, "PBE0-D3(BJ) against ωB97M-V": {"on_each_member's_sign": {"agree": 2, "disagree": 0}, "on_each_pair's_order": {"agree": 1, "disagree": 0}, "mean_difference": 6.45, "mean_absolute_difference_as_percent_of_the_mean_size": 8.0, "mean_absolute_difference_in_changes_between_members_as_percent_of_their_mean_size": 1.2}, "r²SCAN-D4 against ωB97M-V": {"on_each_member's_sign": {"agree": 2, "disagree": 0}, "on_each_pair's_order": {"agree": 1, "disagree": 0}, "mean_difference": -2.95, "mean_absolute_difference_as_percent_of_the_mean_size": 5.4, "mean_absolute_difference_in_changes_between_members_as_percent_of_their_mean_size": 15.2}, "LC-ωPBE-D3(BJ) against ωB97M-V": {"on_each_member's_sign": {"agree": 2, "disagree": 0}, "on_each_pair's_order": {"agree": 1, "disagree": 0}, "mean_difference": 20.7, "mean_absolute_difference_as_percent_of_the_mean_size": 25.8, "mean_absolute_difference_in_changes_between_members_as_percent_of_their_mean_size": 16.4}, "CCSD(T) against ωB97M-V": {"on_each_member's_sign": {"agree": 2, "disagree": 0}, "on_each_pair's_order": {"agree": 1, "disagree": 0}, "mean_difference": 9.6, "mean_absolute_difference_as_percent_of_the_mean_size": 11.9, "mean_absolute_difference_in_changes_between_members_as_percent_of_their_mean_size": 14.3}, "ωB97M-V in C-PCM against ωB97M-V": {"on_each_member's_sign": {"agree": 2, "disagree": 0}, "on_each_pair's_order": {"agree": 1, "disagree": 0}, "mean_difference": -3.6, "mean_absolute_difference_as_percent_of_the_mean_size": 4.5, "mean_absolute_difference_in_changes_between_members_as_percent_of_their_mean_size": 1.0}}}]}